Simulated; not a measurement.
{"material": "F-43m BP(110) on R-3c LaAlO₃(10-14)", "family": "junctions of semiconductors and insulators", "design": {"substrate": "LaAlO3", "film": "BP", "fit": 1}, "method": "One abrupt interface between two stoichiometric slabs in vacuum, at 0 K, with the film strained to the substrate. Indices are on the axes of each space group's standard setting. Each crystal was relaxed beforehand in r²SCAN+rVV10 in VASP. The learned potential PET-MAD ranked its faces and endings, and with D3 chose the arrangement, and but for magnetic metals and some other magnets set the film's thinning and inner displacements and each slab's far face, which DFT holds as they are. r²SCAN+rVV10 in our DFT code (PAW, 480 eV, dipole correction) relaxed up to 6 Å on each side of the interface, and the same atoms of each slab alone, for up to three pairs of endings. The values are those of the pair with the highest work of separation less the cost of its two cuts, which is the potential's less what the bare slabs gain in DFT. Band edges are those of the unstrained bulk crystals in HSE06, plus any spin–orbit shift from r²SCAN in VASP, lined up by the atoms' potentials in each slab's middle, and followed to the interface along any field there.", "check_against_measurements": {"summary": "The valence offsets were compared with published measurements on 103 pairs, whatever face was measured, and the conduction offsets on 40, many of them derived from measured gaps. They were 0.91 and 0.93 eV off (root mean square). Half of the valence offsets were within 0.38 eV, but 19 missed by over 1 eV, and the worst by 3.9 eV. Sorted afterwards, those with a face that is said to be made neutral by a partly filled plane, or with a warning of a field, did no better than predicting no change, and those with a gap of over 6 eV were about 1.2 eV off. The work and the dipole are unchecked. About a fifth of the library was added after this comparison: most of its magnets, ordered alloys and semimetals, every crystal of over 24 atoms, and those with Pr, Nd or a noble gas.", "properties": {"valence offset": {"bar": "missed, with a mean error in a change of 0.92 eV, against a bar of 0.35 and 1.76 for predicting no change", "least_change_taken_as_resolved": "0.95 eV"}, "conduction offset": {"bar": "missed, with a mean error in a change of 0.70 eV, against a bar of 0.35 and 1.42 for predicting no change", "least_change_taken_as_resolved": "0.95 eV"}}}, "known_limit": "Our DFT code often warns that a k-mesh, which is shifted off Γ, lacks the crystal's symmetry. For 107 bulk crystals with that warning, the HSE06 gaps were within 0.1 eV of VASP's. Its effect on the slabs is untested.", "warnings": ["Nothing tests how far the two crystals would react in time, or whether this interface could be grown. Other faces, endings or oxygen contents can give very different values."], "caution": "Some of these results are doubtful; see the notes after them.", "substrate": {"formula": "LaAlO3", "space_group": "R-3c", "lattice_lengths_A": [5.35, 5.35, 13.066], "face": "(10-14)", "cells_in_the_ending": 1, "outer_planes_before_relaxing": "O₂, La₂Al₂O₂ at 1.3 Å, O₄ at 2.6 Å (the cut goes through a plane of O₄, and leaves it partly filled, with O₂)", "on_the_relaxed_bare_face": "each element's outermost atom lies at a depth of 0.0 Å for O, 0.9 Å for La and 1.1 Å for Al", "hse06_gap_eV": 5.24, "r2scan_rvv10_gap_without_spin_orbit_coupling_eV": 4.34, "spin_orbit_coupling_included": true, "bare_ionisation_energy_eV": 7.55, "bare_electron_affinity_eV": 2.3}, "film": {"formula": "BP", "space_group": "F-43m", "lattice_lengths_A": [4.527, 4.527, 4.527], "face": "(110)", "cells_in_the_ending": 1, "outer_planes_before_relaxing": "BP, BP at 1.6 Å", "on_the_relaxed_bare_face": "each element's outermost atom lies at a depth of 0.0 Å for P and 0.5 Å for B", "note": "The lattice lengths are the unstrained crystal's, and the bare levels the strained film's.", "hse06_gap_eV": 1.95, "r2scan_rvv10_gap_without_spin_orbit_coupling_eV": 1.38, "spin_orbit_coupling_included": false, "bare_ionisation_energy_eV": 5.79, "bare_electron_affinity_eV": 3.84}, "fit": "3 cells of BP(110) on 1 of LaAlO₃(10-14), with [1-1-2] along [1-210], in 40.4 Å² and 154 atoms; the film is strained by −3.5% and −3.6% in the plane and +1.3% along its normal", "values": {"valence_offset_eV": 3.5, "conduction_offset_eV": 0.2, "work_of_separation_J_per_m2": 1.84, "shortest_distance_across_A": 1.49, "interface_dipole_eV": 1.74, "alignment": "staggered (type II), with the lower conduction edge in LaAlO₃ and the higher valence edge in BP"}, "standard_errors": {"work_of_separation_J_per_m2": 0.04, "valence_offset_eV": 0.03, "conduction_offset_eV": 0.03, "interface_dipole_eV": 0.08}, "definitions": {"valence_offset_eV": "The film's valence edge less the substrate's.", "conduction_offset_eV": "The film's conduction edge less the substrate's.", "work_of_separation_J_per_m2": "The energy to part the interface into two relaxed slabs, with the film still strained.", "shortest_distance_across_A": "The shortest distance between an atom of the substrate and one of the film.", "interface_dipole_eV": "How far joining raises the film's levels against the substrate's, from where a common vacuum level puts them.", "standard_errors": "Rough allowances for tied endings, a field in a slab, charge in r²SCAN's bands or a semimetal's gap on the k-mesh. They aren't statistical, and leave out the method's own error."}, "search": ["the learned potential PET-MAD, with D3's dispersion, relaxed 64 placings of 3 pairs of endings, and has a work of separation of 1.99 J/m² for this one", "LaAlO₃ ends, before relaxing and in one cell of its face, in O₂, La₂Al₂O₂ at 1.3 Å, O₄ at 2.6 Å (the cut goes through a plane of O₄, and leaves it partly filled, with O₂)", "BP ends, before relaxing and in one cell of its face, in BP, BP at 1.6 Å"], "other_endings": ["in the same DFT with LaAlO₃ ending in O₂, La₂Al₂O₂ at 1.4 Å, O₄ at 2.7 Å (the cut goes through a plane of O₄, and leaves it partly filled, with O₂), which ranks 0.04 J/m² behind: valence offset +3.45 eV, conduction offset +0.15 eV, dipole +1.58 eV and work of separation 1.91 J/m², with a bare ionisation energy of 7.66 eV for LaAlO₃ and B–O nearest across (its joined cell's furthest atom, of O, moved 0.53 Å)", "in the same DFT with LaAlO₃ ending in O₂, La₂Al₂O₂ at 1.4 Å, O₄ at 2.7 Å (the cut goes through a plane of O₄, and leaves it partly filled, with O₂), which ranks 0.16 J/m² behind: valence offset +3.52 eV, conduction offset +0.22 eV, dipole +1.74 eV and work of separation 1.84 J/m², with a bare ionisation energy of 7.56 eV for LaAlO₃ and B–O nearest across (its joined cell's furthest atom, of O, moved 2.60 Å; less sure, for a rearranged joined cell and a rearranged bare slab)", "another pair of endings ties with the first, in this ranking or in the potential's alone, so its values could have come first"], "bonding": "shortest distance across 1.49 Å (B–O, the film's atom first); contacts within 1.17 times their covalent radii and 0.7 Å of both atoms' shortest: B–O 4.9 per nm² at 1.49 Å, P–La 4.9 per nm² at 2.79–3.05 Å", "structure": {"cell_A": [[5.35, 0.0, 0.0], [0.0, 7.558, 0.0], [0.0, 0.0, 56.0]], "symbols": "O O La La Al Al O O O O O O La La Al Al O O O O O O La La Al Al O O O O O O La La Al Al O O O O O O La La Al Al O O O O O O La La Al Al O O O O O O La La Al Al O O O O B P B P B P B P B P B P B P B P B P B P B P B P B P B P B P B P B P B P B P B P B P B P B P B P B P B P B P B P B P B P B P B P B P B P B P B P B P B P B P B P B P B P", "substrate_atoms": 70, "positions_from_the_learned_potential_A": [[1.68, 3.75, 7.59], [3.67, 7.53, 7.59], [2.67, 1.84, 8.54], [2.68, 5.62, 8.54], [5.14, 7.52, 8.68], [0.21, 3.74, 8.68], [0.04, 1.84, 8.57], [5.31, 5.63, 8.56], [3.91, 3.7, 9.69], [1.44, 7.48, 9.7], [4.16, 0.0, 10.19], [1.19, 3.78, 10.19], [5.34, 5.63, 11.3], [0.01, 1.85, 11.3], [2.68, 3.74, 11.28], [2.67, 7.52, 11.28], [2.75, 5.63, 11.27], [2.6, 1.85, 11.27], [1.22, 7.45, 12.49], [4.13, 3.67, 12.49], [1.47, 3.82, 12.76], [3.88, 0.04, 12.76], [2.67, 1.86, 13.95], [2.67, 5.64, 13.95], [5.35, 7.53, 13.95], [5.35, 3.75, 13.95], [0.15, 1.86, 13.95], [5.2, 5.64, 13.95], [3.94, 3.65, 15.21], [1.41, 7.43, 15.21], [4.09, 0.08, 15.36], [1.26, 3.86, 15.36], [5.35, 5.65, 16.62], [5.35, 1.87, 16.62], [2.67, 3.76, 16.62], [2.67, 7.54, 16.62], [2.83, 5.65, 16.62], [2.52, 1.87, 16.62], [1.26, 7.43, 17.88], [4.09, 3.65, 17.88], [1.41, 3.87, 18.03], [3.94, 0.09, 18.03], [2.67, 1.88, 19.29], [2.67, 5.65, 19.29], [5.35, 7.54, 19.29], [5.35, 3.76, 19.29], [0.15, 1.88, 19.29], [5.2, 5.65, 19.29], [3.94, 3.67, 20.56], [1.42, 7.5, 20.54], [4.11, 0.07, 20.74], [1.25, 3.81, 20.74], [5.34, 5.65, 21.96], [0.0, 1.91, 21.94], [2.68, 3.78, 21.97], [2.67, 7.53, 21.94], [2.72, 5.65, 21.89], [2.63, 1.88, 22.02], [1.27, 7.44, 23.18], [4.1, 3.86, 23.21], [1.44, 3.83, 23.48], [3.9, 7.47, 23.46], [2.71, 1.86, 24.56], [2.65, 5.66, 24.56], [0.07, 0.0, 24.58], [5.28, 3.75, 24.71], [5.29, 1.87, 24.37], [0.01, 5.67, 24.76], [3.71, 3.61, 25.78], [1.48, 0.27, 25.81], [1.77, 6.3, 47.89], [0.11, 5.59, 48.41], [4.66, 6.14, 46.62], [2.87, 5.53, 46.58], [1.99, 6.14, 44.95], [0.18, 5.53, 44.97], [4.66, 6.14, 43.34], [2.86, 5.53, 43.34], [1.99, 6.14, 41.72], [0.19, 5.53, 41.72], [4.66, 6.14, 40.1], [2.86, 5.53, 40.1], [1.99, 6.14, 38.48], [0.19, 5.53, 38.48], [4.66, 6.14, 36.86], [2.86, 5.53, 36.86], [1.99, 6.14, 35.23], [0.19, 5.53, 35.23], [4.66, 6.14, 33.61], [2.86, 5.53, 33.61], [1.99, 6.15, 32.02], [0.19, 5.52, 32.01], [4.66, 6.13, 30.4], [2.86, 5.53, 30.44], [1.96, 6.19, 28.89], [0.22, 5.5, 28.78], [4.47, 6.32, 27.5], [2.81, 5.55, 27.34], [3.55, 1.26, 47.89], [1.89, 0.55, 48.41], [1.1, 1.11, 46.62], [4.65, 0.49, 46.58], [3.77, 1.1, 44.95], [1.97, 0.49, 44.97], [1.1, 1.1, 43.34], [4.65, 0.49, 43.34], [3.77, 1.1, 41.72], [1.97, 0.49, 41.72], [1.1, 1.1, 40.1], [4.65, 0.49, 40.1], [3.77, 1.1, 38.48], [1.97, 0.49, 38.48], [1.1, 1.1, 36.86], [4.65, 0.49, 36.86], [3.77, 1.1, 35.23], [1.97, 0.49, 35.23], [1.1, 1.1, 33.61], [4.65, 0.49, 33.61], [3.77, 1.1, 31.99], [1.96, 0.49, 31.99], [1.08, 1.12, 30.36], [4.63, 0.49, 30.36], [3.73, 1.11, 28.75], [1.92, 0.52, 28.74], [1.05, 1.01, 27.02], [4.51, 0.56, 27.04], [5.33, 3.78, 47.89], [3.67, 3.07, 48.41], [2.88, 3.62, 46.62], [1.08, 3.01, 46.58], [0.21, 3.62, 44.95], [3.75, 3.01, 44.97], [2.88, 3.62, 43.34], [1.08, 3.01, 43.34], [0.21, 3.62, 41.72], [3.75, 3.01, 41.72], [2.88, 3.62, 40.1], [1.08, 3.01, 40.1], [0.21, 3.62, 38.48], [3.75, 3.01, 38.48], [2.88, 3.62, 36.86], [1.08, 3.01, 36.86], [0.21, 3.62, 35.23], [3.75, 3.01, 35.23], [2.88, 3.62, 33.61], [1.08, 3.01, 33.61], [0.22, 3.62, 31.98], [3.76, 3.01, 31.98], [2.91, 3.62, 30.35], [1.1, 3.02, 30.34], [0.27, 3.59, 28.67], [3.81, 3.0, 28.71], [3.0, 3.67, 27.07], [1.14, 3.03, 26.94]], "relaxed_positions_A": [[1.68, 3.75, 7.59], [3.67, 7.53, 7.59], [2.67, 1.84, 8.54], [2.68, 5.62, 8.54], [5.14, 7.52, 8.68], [0.21, 3.74, 8.68], [0.04, 1.84, 8.57], [5.31, 5.63, 8.56], [3.91, 3.7, 9.69], [1.44, 7.48, 9.7], [4.16, 0.0, 10.19], [1.19, 3.78, 10.19], [5.34, 5.63, 11.3], [0.01, 1.85, 11.3], [2.68, 3.74, 11.28], [2.67, 7.52, 11.28], [2.75, 5.63, 11.27], [2.6, 1.85, 11.27], [1.22, 7.45, 12.49], [4.13, 3.67, 12.49], [1.47, 3.82, 12.76], [3.88, 0.04, 12.76], [2.67, 1.86, 13.95], [2.67, 5.64, 13.95], [5.35, 7.53, 13.95], [5.35, 3.75, 13.95], [0.15, 1.86, 13.95], [5.2, 5.64, 13.95], [3.94, 3.65, 15.21], [1.41, 7.43, 15.21], [4.09, 0.08, 15.36], [1.26, 3.86, 15.36], [5.35, 5.65, 16.62], [5.35, 1.87, 16.62], [2.67, 3.76, 16.62], [2.67, 7.54, 16.62], [2.83, 5.65, 16.62], [2.52, 1.87, 16.62], [1.26, 7.43, 17.88], [4.09, 3.65, 17.88], [1.41, 3.87, 18.03], [3.94, 0.09, 18.03], [2.67, 1.88, 19.29], [2.67, 5.65, 19.29], [5.35, 7.54, 19.29], [5.35, 3.76, 19.29], [0.15, 1.88, 19.29], [5.2, 5.65, 19.29], [3.92, 3.67, 20.54], [1.43, 7.5, 20.53], [4.11, 0.08, 20.74], [1.24, 3.82, 20.74], [5.33, 5.65, 21.98], [-0.0, 1.91, 21.95], [2.68, 3.79, 21.97], [2.67, 7.53, 21.94], [2.75, 5.66, 21.88], [2.61, 1.88, 22.02], [1.26, 7.44, 23.18], [4.09, 3.84, 23.21], [1.43, 3.87, 23.48], [3.9, 7.49, 23.46], [2.7, 1.88, 24.58], [2.64, 5.69, 24.6], [0.08, 0.01, 24.58], [5.27, 3.75, 24.72], [5.32, 1.88, 24.37], [-0.03, 5.68, 24.74], [3.75, 3.59, 25.8], [1.51, 0.23, 25.8], [1.83, 6.24, 47.95], [0.17, 5.53, 48.46], [4.73, 6.08, 46.67], [2.93, 5.46, 46.63], [2.05, 6.08, 45.0], [0.25, 5.47, 45.03], [4.73, 6.08, 43.4], [2.93, 5.46, 43.4], [2.05, 6.08, 41.78], [0.25, 5.46, 41.77], [4.73, 6.08, 40.15], [2.93, 5.46, 40.15], [2.05, 6.08, 38.53], [0.25, 5.46, 38.53], [4.73, 6.08, 36.91], [2.93, 5.46, 36.91], [2.05, 6.08, 35.29], [0.25, 5.46, 35.29], [4.73, 6.08, 33.67], [2.93, 5.46, 33.67], [2.05, 6.08, 32.08], [0.26, 5.46, 32.07], [4.72, 6.07, 30.47], [2.92, 5.47, 30.48], [2.01, 6.14, 28.94], [0.27, 5.44, 28.86], [4.54, 6.25, 27.56], [2.85, 5.5, 27.37], [3.61, 1.2, 47.95], [1.95, 0.49, 48.46], [1.16, 1.04, 46.67], [4.71, 0.42, 46.63], [3.84, 1.04, 45.0], [2.03, 0.43, 45.03], [1.16, 1.04, 43.4], [4.71, 0.43, 43.4], [3.84, 1.04, 41.78], [2.03, 0.43, 41.77], [1.16, 1.04, 40.15], [4.71, 0.43, 40.15], [3.84, 1.04, 38.53], [2.03, 0.43, 38.53], [1.16, 1.04, 36.91], [4.71, 0.43, 36.91], [3.84, 1.04, 35.29], [2.03, 0.43, 35.29], [1.16, 1.04, 33.67], [4.71, 0.43, 33.67], [3.83, 1.04, 32.04], [2.02, 0.43, 32.04], [1.13, 1.06, 30.41], [4.69, 0.42, 30.42], [3.78, 1.04, 28.81], [1.97, 0.46, 28.77], [1.09, 0.96, 27.03], [4.57, 0.49, 27.08], [5.4, 3.72, 47.95], [3.74, 3.01, 48.46], [2.94, 3.56, 46.67], [1.15, 2.94, 46.63], [0.27, 3.56, 45.0], [3.81, 2.95, 45.03], [2.95, 3.56, 43.4], [1.14, 2.95, 43.4], [0.27, 3.56, 41.78], [3.82, 2.95, 41.77], [2.95, 3.56, 40.15], [1.14, 2.95, 40.15], [0.27, 3.56, 38.53], [3.82, 2.95, 38.53], [2.95, 3.56, 36.91], [1.14, 2.95, 36.91], [0.27, 3.56, 35.29], [3.82, 2.95, 35.29], [2.95, 3.56, 33.67], [1.14, 2.95, 33.67], [0.28, 3.56, 32.03], [3.83, 2.94, 32.03], [2.97, 3.56, 30.4], [1.16, 2.95, 30.39], [0.33, 3.53, 28.72], [3.86, 2.94, 28.75], [3.05, 3.62, 27.12], [1.19, 2.99, 26.99]], "largest_force_eV_per_A": 0.065}, "notes_on_the_results": {"warnings": ["LaAlO₃'s bare levels, and so the dipole, are those of its partly filled plane, and may be far from a real surface's. So may the line-up, where the crystals hardly bond."]}, "run_times": ["structure search with the learned potential PET-MAD and D3 (154 atoms): 620 s on 16 vCPUs (AMD EPYC).", "r²SCAN+rVV10 potentials and edges of a bulk crystal in our DFT code, 2 runs (2 to 10 atoms): 6 to 9 s each on 16 vCPUs (Intel Xeon).", "HSE06 band edges of a bulk crystal in our DFT code, 2 runs (2 to 10 atoms): 6 to 7 s each on 16 vCPUs (AMD EPYC, Intel Xeon).", "r²SCAN+rVV10 relaxation of a slab in our DFT code, 7 runs (70 to 154 atoms): 51 to 552 s each on 16 vCPUs (AMD EPYC, Intel Xeon).", "r²SCAN+rVV10 single point of a slab in our DFT code, 7 runs (70 to 154 atoms): 22 to 144 s each on 16 vCPUs (AMD EPYC)."]}